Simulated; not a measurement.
{"property": "migration barrier, by several methods", "host": "InGaAs2", "host_structure": "ordered zinc-blende", "defect": "interstitial Pt", "charge": 0, "unpaired_electrons": 0, "definition": "The highest point of the lowest path that was found on which the guest can travel without end in at least one direction, counted from the defect's lowest form (a form is a relaxed local minimum), at a fixed charge and spin. As for diffusion in equilibrium, the path needn't pass through that form, though a guest that starts there has to get out of it first. The guest may take a host atom's site while that atom stays beside it (within 3.3 Å for the lowest form, unless the path has a lower one, and about 4.7 Å on the way, or 0.3 Å more in the larger cell). It leaves out the energy to form the defect, and any trapping at others. That path is r²SCAN's, for travel in all three dimensions, to within about 0.05 eV. A rough first look in r²SCAN tried the charges +2, +1 and 0. This one was taken as the lowest of those over part of the gap. It needn't be the stable one at a given Fermi level.", "in_every_method": "The structures are r²SCAN's, in fixed supercells on the host's r²SCAN lattice, and the other methods' values are at those. A method shares the doubts of those that it builds on. There is no zero-point, thermal or spin–orbit term, and the two functionals have no added dispersion term. The values are for supercells with no spin polarisation, and a state with opposite moments on two parts of the defect can be lower.", "check_against_measurements": "The measured barriers were of guests and vacancies, mostly in silicon, all under 2.1 eV, and none of a halogen. RPA+ and CCSD(T) came no nearer than r²SCAN. The search can miss a lower form or path, which no later method would mend, and a measured barrier can include trapping or be along a harder direction.", "methods": [{"method": "r²SCAN", "program": "dft", "how": "Plane-wave PAW DFT, on the host's r²SCAN lattice, with the supercell fixed and all atoms free. Forms were relaxed from many starts and joined by climbing-image elastic bands, in r²SCAN at 420 eV, in 64 sites with 2×2×2 k-points. The search then went on from its low forms and hops in 144 sites with one mean-value k-point. In all it took 117 relaxations and 63 bands in r²SCAN. r²SCAN's barrier is from single points on the deciding structures, at 520 eV with 2×2×2 k-points. Those runs were made earlier, and aren't among the times below.", "known_error": "It missed 20 measured barriers in covalent semiconductors by 0.11 eV on average (at worst 0.75 too low).", "barrier_eV": 0.67}, {"method": "HSE06", "program": "dft", "how": "r²SCAN's value, plus the change from r²SCAN to HSE06 in self-consistent single points, in 64 sites at 520 eV with 2×2×2 k-points.", "known_error": "It missed 20 measured barriers in covalent semiconductors by 0.14 eV on average (at worst 0.76 too low).", "barrier_eV": 0.65}, {"method": "RPA+ on r²SCAN's orbitals", "program": "dft", "how": "r²SCAN's value, plus the change from r²SCAN to exact exchange with random-phase correlation and a local short-range correction, evaluated once on r²SCAN's orbitals. That is for the whole cell of 64 sites at 500 eV, without the cores' correlation, at the one k-point (½, ½, 0).", "known_error": "It missed 19 measured barriers in covalent semiconductors by 0.11 eV on average (at worst 0.78 too low). Another k-point moved its change by up to 0.24 eV in a test with a small gap, and by 0.03 or less in four others.", "barrier_eV": 0.63, "each_run_with_its_scf": ["37.2 minutes on 32 vCPUs, with 28 GiB", "36.3 minutes on 32 vCPUs, with 28 GiB"]}, {"method": "RPA+ on HSE06's orbitals", "program": "dft", "how": "HSE06's value, plus the change from HSE06 to exact exchange with random-phase correlation and a local short-range correction, evaluated once on HSE06's orbitals. That is for the whole cell of 64 sites at 500 eV, without the cores' correlation, at the one k-point (½, ½, 0).", "known_error": "It missed 20 measured barriers in covalent semiconductors by 0.11 eV on average (at worst 0.77 too low). Other k-points moved its change by up to 0.05 eV in five hops in Si and Ge.", "doubts": ["Some of these results are doubtful; see the notes after them."], "barrier_eV": 0.66, "each_run_with_its_scf": ["50.8 minutes on 60 vCPUs, with 50 GiB", "61.1 minutes on 60 vCPUs, with 49 GiB"], "notes_on_the_results": {"doubts": ["The program warned of gap_may_close, as given below."]}}, {"method": "CCSD(T) embedded in RPA+", "program": "dft", "how": "The value in RPA+ on HSE06's orbitals, plus the change when coupled cluster with singles, doubles and perturbative triples replaces it for 64 electrons on and around 1 Pt, 1 Ga and 2 As, in the same cell and at the same k-point. It keeps about 8 to 11 virtual natural orbitals for each occupied one, with an MP2 correction for more. The rest of the crystal stays in RPA+.", "known_error": "It missed 20 measured barriers in covalent semiconductors by 0.11 eV on average (at worst 0.73 too low). A larger region or more virtual orbitals moved it by up to 0.03 eV in five simple closed-shell hops.", "doubts": ["Some of these results are doubtful; see the notes after them."], "barrier_eV": 0.69, "each_run_with_its_scf_and_rpa": ["150.2 minutes on 60 vCPUs, with 51 GiB", "119.5 minutes on 60 vCPUs, with 53 GiB"], "notes_on_the_results": {"doubts": ["The region's orbitals weren't clearly set apart from the rest in both structures, so the two regions may not be alike.", "The program warned of gap_may_close, as given below."]}}], "warnings_in_those_runs": {"gap_may_close": "In an SCF for embedding: The band gap may be spurious or overestimated because this calculation uses exact exchange with too few k-points.", "correlation_precision": "With these settings, the correlated method runs partly below double precision."}, "structures": {"about": "r²SCAN's places in the smaller cell, in Å, of the atoms near the change, at the minimum and then at the saddle, where like atoms are paired by nearness. The saddle needn't lie beside the minimum, so the arrows needn't show a single hop, and an atom's periodic image may be nearer to the guest than the place that is shown. A star marks CCSD(T)'s region.", "unit_cell_ang": [[4.153, 0.0, 0.0], [0.0, 4.153, 0.0], [0.0, 0.0, 5.924]], "supercell_ang": [[0.0, 0.0, 11.847], [8.305, 8.305, 5.924], [-8.305, 8.305, -5.924]], "atoms": ["Pt* 0.00 0.00 0.00 → 0.95 0.11 -0.32", "Ga* 1.08 2.06 0.40 → 0.95 2.35 0.38", "As* 0.99 -0.65 2.11 → 0.95 -0.54 2.01", "As* -1.26 1.91 -0.99 → -1.15 1.90 -0.94", "Ga 0.98 -2.46 0.46 → 0.95 -2.48 0.52", "As -1.16 -2.36 -0.91 → -1.11 -2.38 -0.91", "In -1.14 -0.25 -2.57 → -1.03 -0.27 -2.48", "As 3.13 1.88 -0.94 → 3.05 1.90 -0.94", "In 2.97 -0.25 -2.46 → 2.92 -0.27 -2.48", "As 3.03 -2.36 -0.92 → 3.01 -2.38 -0.91"]}, "run_times": ["r²SCAN single point, in the DFT code, 2 runs (65 atoms): 37 to 40 s each on 16 vCPUs (AMD EPYC).", "HSE06 single point, in the DFT code, 2 runs (65 atoms): 224 to 234 s each on 16 vCPUs (AMD EPYC).", "RPA+ single point on r²SCAN's orbitals, in the DFT code, 2 runs (65 atoms): 2,180 to 2,233 s each on 32 vCPUs (AMD EPYC).", "RPA+ single point on HSE06's orbitals, in the DFT code, with no result, 2 runs (65 atoms): 1,124 to 1,864 s each on 32 vCPUs (AMD EPYC).", "RPA+ single point on HSE06's orbitals, in the DFT code, 2 runs (65 atoms): 3,047 to 3,668 s each on 60 vCPUs (Intel Xeon).", "CCSD(T) within RPA+ single point on HSE06's orbitals, in the DFT code, with no result, 2 runs (65 atoms): 1,118 to 1,297 s each on 32 vCPUs (AMD EPYC).", "CCSD(T) within RPA+ single point on HSE06's orbitals, in the DFT code, 2 runs (65 atoms): 7,174 to 9,013 s each on 60 vCPUs (Intel Xeon)."]}